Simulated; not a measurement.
{"series": "Clean interfaces of B20 CoSi(001) with liners and caps", "what_changes": "the partner, with the strain and turn that fit it", "about": "These values are gathered from the members' own records, and the series may have further members that aren't given here. A pair of members is compared in the methods that have both. The methods disagree on it if two put it in opposite orders, each by more than any stated margin, and it's otherwise too close to tell if one is within that margin. Signs are counted likewise. A percentage is null where the mean size is within the margin. Agreement between methods doesn't show that they're right.", "quantities": [{"quantity": "the work of adhesion, in J/m²", "methods_and_checks": ["The other methods are single points on those structures, scaled to their own volumes of the wire. This sort missed its lab check, of works of adhesion. Differences between pairs were off by 1.35 J/m², or 143% of their measured size. Ours was the weakest of the one to three interfaces that we calculated for a pair. Those are at 0 K, and their bare faces can be far more reactive than real ones, while most measurements were made hot."], "members": [{"member": "coincidence interface of B20 CoSi(001) with two sheets of graphene", "note": "The superlattice has an electronic state 0.74 eV below the one in which it was relaxed. The works take that state, with no new relaxation. For the superlattice the DFT code warned of lost_moment (in rev-vdW-DF2 and RPBE+D4) and unconfirmed_state (in r²SCAN). For the parted cell the DFT code warned of lost_moment (in rev-vdW-DF2 and RPBE+D4). For the cell that is parted in the wire the DFT code warned of changed_order (in r²SCAN+rVV10, r²SCAN, rev-vdW-DF2 and RPBE+D4), lost_moment (in rev-vdW-DF2 and RPBE+D4) and unconfirmed_state (in r²SCAN+rVV10 and r²SCAN).", "r²SCAN+rVV10": 0.43, "r²SCAN": 0.05, "rev-vdW-DF2": 0.42, "RPBE+D4": 0.57}, {"member": "coincidence interface of B20 CoSi(001) with TiN(001)", "note": "The superlattice has an electronic state 0.11 eV below the one in which it was relaxed. The works take that state, with no new relaxation. For the superlattice the DFT code warned of lost_moment (in PBEsol and RPBE). For the parted cell the DFT code warned of lost_moment (in PBEsol and RPBE) and unconfirmed_state (in RPBE). For the cell that is parted in the wire the DFT code warned of lost_moment (in PBEsol and RPBE) and unconfirmed_state (in RPBE).", "r²SCAN": 1.19, "r²SCAN+rVV10": 1.75, "PBEsol": 1.35, "RPBE": 0.73}, {"member": "coincidence interface of B20 CoSi(001) with N-terminated TiN(111)", "note": "The superlattice has an electronic state 0.53 eV below the one in which it was relaxed. The works take that state, with no new relaxation. For the superlattice the DFT code warned of changed_order (in r²SCAN+rVV10), lost_moment (in PBEsol and RPBE) and unconfirmed_state (in RPBE). For the parted cell the DFT code warned of changed_order (in r²SCAN+rVV10), lost_moment (in PBEsol and RPBE) and unconfirmed_state (in r²SCAN, r²SCAN+rVV10 and RPBE). For the cell that is parted in the wire the DFT code warned of changed_order (in r²SCAN, r²SCAN+rVV10 and PBEsol), changed_spin (in PBEsol), lost_moment (in PBEsol and RPBE) and unconfirmed_state (in r²SCAN and r²SCAN+rVV10). For the parted cell with a perfect face the DFT code warned of lost_moment (in PBEsol and RPBE) and unconfirmed_state (in r²SCAN, r²SCAN+rVV10 and RPBE).", "r²SCAN": 1.67, "r²SCAN+rVV10": 2.29, "PBEsol": 2.24, "RPBE": 1.13}, {"member": "coincidence interface of B20 CoSi(001) with Ru(0001)", "note": "The superlattice has an electronic state 0.23 eV below the one in which it was relaxed. The works take that state, with no new relaxation. For the superlattice the DFT code warned of changed_order (in r²SCAN+rVV10) and lost_moment (in PBEsol and RPBE). For the parted cell the DFT code warned of changed_order (in r²SCAN+rVV10), lost_moment (in PBEsol and RPBE) and unconfirmed_state (in r²SCAN and RPBE). For the cell that is parted in the wire the DFT code warned of changed_order (in r²SCAN, r²SCAN+rVV10 and RPBE), lost_moment (in PBEsol and RPBE) and unconfirmed_state (in r²SCAN and r²SCAN+rVV10).", "r²SCAN": 3.57, "r²SCAN+rVV10": 4.25, "PBEsol": 4.02, "RPBE": 3.06}, {"member": "coincidence interface of B20 CoSi(001) with bcc Ta(110)", "note": "The superlattice has an electronic state 0.09 eV below the one in which it was relaxed. The works take that state, with no new relaxation. For the superlattice the DFT code warned of lost_moment (in PBEsol and RPBE). For the parted cell the DFT code warned of lost_moment (in PBEsol and RPBE) and unconfirmed_state (in r²SCAN, r²SCAN+rVV10 and RPBE). For the cell that is parted in the wire the DFT code warned of changed_order (in r²SCAN and r²SCAN+rVV10), lost_moment (in PBEsol and RPBE) and unconfirmed_state (in r²SCAN, r²SCAN+rVV10 and PBEsol).", "r²SCAN": 3.81, "r²SCAN+rVV10": 4.41, "PBEsol": 4.11, "RPBE": 3.34}, {"member": "coincidence interface of B20 CoSi(001) with Ti(0001)", "note": "The partner is strained by up to 3.4%, which a thick film wouldn't be. Every layer of the partner has left its own lattice, by 0.4 Å or more, so the values are for that distorted crystal. The superlattice has an electronic state 0.20 eV below the one in which it was relaxed. The works take that state, with no new relaxation. For the superlattice the DFT code warned of lost_moment (in PBEsol and RPBE). For the parted cell the DFT code warned of changed_spin (in r²SCAN and r²SCAN+rVV10), lost_moment (in PBEsol and RPBE) and unconfirmed_state (in r²SCAN+rVV10 and RPBE). For the cell that is parted in the wire the DFT code warned of changed_order (in r²SCAN), lost_moment (in PBEsol and RPBE) and unconfirmed_state (in r²SCAN and r²SCAN+rVV10).", "r²SCAN": 3.89, "r²SCAN+rVV10": 4.4, "PBEsol": 4.31, "RPBE": 3.44}, {"member": "coincidence interface of B20 CoSi(001) with Ti-terminated TiN(111)", "note": "The superlattice has an electronic state 0.20 eV below the one in which it was relaxed. The works take that state, with no new relaxation. For the superlattice the DFT code warned of lost_moment (in PBEsol and RPBE). For the parted cell the DFT code warned of lost_moment (in PBEsol and RPBE) and unconfirmed_state (in r²SCAN+rVV10 and PBEsol). For the cell that is parted in the wire the DFT code warned of lost_moment (in PBEsol and RPBE) and unconfirmed_state (in r²SCAN, r²SCAN+rVV10 and RPBE).", "r²SCAN": 3.92, "r²SCAN+rVV10": 4.46, "PBEsol": 4.26, "RPBE": 3.46}, {"member": "coincidence interface of B20 CoSi(001) with Ta-terminated WC-type TaN(0001)", "note": "The superlattice has an electronic state 0.25 eV below the one in which it was relaxed. The works take that state, with no new relaxation. For the superlattice the DFT code warned of lost_moment (in PBEsol and RPBE). For the parted cell the DFT code warned of lost_moment (in PBEsol and RPBE) and unconfirmed_state (in r²SCAN, r²SCAN+rVV10 and RPBE). For the cell that is parted in the wire the DFT code warned of changed_order (in r²SCAN+rVV10 and RPBE), lost_moment (in PBEsol and RPBE) and unconfirmed_state (in r²SCAN and r²SCAN+rVV10).", "r²SCAN": 4.14, "r²SCAN+rVV10": 4.77, "PBEsol": 4.5, "RPBE": 3.67}, {"member": "coincidence interface of B20 CoSi(001) with O-terminated α-quartz SiO2(0001)", "note": "The searches didn't all end on one form, so a lower one may have been missed. Every layer of the partner has left its own lattice, by 0.24 Å or more, so the values are for that distorted crystal. The bare, oxygen-rich face pairs its oxygens in ways that differ from case to case, and the lowest wasn't searched for, so its works may be high. The superlattice has an electronic state 2.21 eV below the one in which it was relaxed. The works take that state, with no new relaxation. For the superlattice the DFT code warned of changed_order (in r²SCAN+rVV10), lost_moment (in PBEsol and RPBE) and unconfirmed_state (in r²SCAN+rVV10). For the parted cell the DFT code warned of changed_order (in r²SCAN, r²SCAN+rVV10, PBEsol and RPBE), lost_moment (in r²SCAN, r²SCAN+rVV10, PBEsol and RPBE), unconfirmed_state (in r²SCAN+rVV10) and unfinished_search (in r²SCAN and RPBE). For the cell that is parted in the wire the DFT code warned of changed_order (in RPBE), lost_moment (in r²SCAN, r²SCAN+rVV10, PBEsol and RPBE) and unconfirmed_state (in r²SCAN and r²SCAN+rVV10). For the parted cell with a perfect face the DFT code warned of changed_order (in PBEsol), lost_moment (in PBEsol and RPBE) and unconfirmed_state (in r²SCAN and r²SCAN+rVV10). ", "r²SCAN": 4.32, "r²SCAN+rVV10": 4.63, "PBEsol": 4.23, "RPBE": 3.58}], "agreement": {"margin": 0.05, "all methods": {"on_each_member's_sign": {"agree": 8, "disagree": 0, "too_close_to_tell": 1}, "on_each_pair's_order": {"agree": 30, "disagree": 2, "too_close_to_tell": 4}}, "r²SCAN against r²SCAN+rVV10": {"on_each_member's_sign": {"agree": 8, "disagree": 0, "too_close_to_tell": 1}, "on_each_pair's_order": {"agree": 32, "disagree": 1, "too_close_to_tell": 3}, "mean_difference": -0.537, "mean_absolute_difference_as_percent_of_the_mean_size": 15.4, "mean_absolute_difference_in_changes_between_members_as_percent_of_their_mean_size": 8.2}, "PBEsol against r²SCAN+rVV10": {"on_each_member's_sign": {"agree": 8, "disagree": 0}, "on_each_pair's_order": {"agree": 23, "disagree": 1, "too_close_to_tell": 4}, "mean_difference": -0.242, "mean_absolute_difference_as_percent_of_the_mean_size": 6.3, "mean_absolute_difference_in_changes_between_members_as_percent_of_their_mean_size": 13.0}, "RPBE against r²SCAN+rVV10": {"on_each_member's_sign": {"agree": 8, "disagree": 0}, "on_each_pair's_order": {"agree": 25, "disagree": 0, "too_close_to_tell": 3}, "mean_difference": -1.07, "mean_absolute_difference_as_percent_of_the_mean_size": 27.6, "mean_absolute_difference_in_changes_between_members_as_percent_of_their_mean_size": 8.0}}}]}